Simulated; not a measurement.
{"material": "amorphous Si₆₇La₂₅Ti₈ oxide", "family": "silicate, aluminate and oxynitride glasses", "design": {"Al": 0, "Mg": 0, "Sr": 0, "La": 25, "Y": 0, "Sc": 0, "Ta": 0, "Ti": 8, "nitrogen": 0}, "nominal_atomic_percent": {"Si": 23.3, "La": 8.7, "Ti": 2.78, "O": 65.22}, "method": "One small cell of this glass, which a learned potential quenched from the melt. r²SCAN in the DFT code relaxed the atoms without spin, in a cell whose volume the potential had set, and HSE06 was run on the result. A gap lies between a cell's highest filled and lowest empty levels at Γ, so tail and defect states count. The formation energy is from the elements' crystals and O₂ and N₂ molecules, with no correction. The quench is many orders of magnitude faster than any real melt's, and the glass has no hydrogen or pores, so a deposited film may be denser or lighter. This composition may crystallise or unmix when it is really melted.", "check_against_measurements": "None of these values has been checked against measurements.", "atoms_in_the_cell": {"La": 6, "O": 51, "Si": 19, "Ti": 2}, "shows_crystalline_order": false, "formation_energy_ev_per_atom": -3.122, "r2scan_gap_ev": 3.852, "hse06_gap_ev": 5.193, "relaxation": {"converged": true, "steps": 8, "energy_change_ev": -0.18, "largest_force_left_ev_per_angstrom": 0.031}, "structure_from_the_learned_potential": {"cubic_cell_side_angstrom": 10.518, "positions_angstrom": {"La": [[1.537, 8.763, 4.724], [3.52, 5.707, 2.704], [5.241, 0.68, 8.762], [1.324, 6.43, 7.957], [7.376, 1.331, 5.47], [4.649, 7.562, 10.272]], "O": [[2.16, 0.781, 1.578], [3.53, 2.714, 2.771], [6.11, 4.899, 7.292], [8.098, 7.259, 0.65], [4.836, 4.25, 4.256], [9.758, 3.29, 8.51], [9.817, 4.738, 4.167], [8.578, 2.683, 2.992], [3.144, 0.601, 7.298], [6.036, 7.885, 7.509], [2.207, 4.745, 9.06], [2.487, 7.314, 0.869], [7.356, 3.865, 4.804], [7.987, 5.32, 2.511], [8.322, 7.913, 3.264], [6.058, 8.623, 4.399], [2.788, 2.953, 0.303], [5.928, 2.268, 7.081], [9.271, 2.324, 6.1], [7.318, 6.387, 5.123], [5.495, 1.626, 4.253], [5.301, 7.308, 2.104], [0.402, 4.489, 6.465], [3.723, 6.841, 8.071], [3.652, 9.416, 9.049], [7.108, 3.204, 9.14], [4.531, 3.363, 8.929], [1.463, 8.857, 7.415], [7.13, 10.286, 7.669], [3.832, 8.837, 6.418], [3.479, 8.17, 3.612], [3.248, 2.524, 5.444], [1.666, 0.422, 5.117], [4.683, 6.455, 5.592], [0.49, 6.81, 5.598], [8.356, 7.92, 8.541], [8.516, 5.354, 9.458], [1.882, 5.152, 4.153], [9.993, 0.968, 1.618], [4.73, 1.325, 0.803], [4.197, 5.204, 0.338], [0.738, 9.246, 2.511], [5.995, 9.737, 10.498], [1.195, 2.162, 7.124], [8.13, 8.713, 5.924], [8.855, 3.036, 0.441], [0.664, 9.588, 0.106], [7.31, 1.0, 1.465], [5.21, 9.962, 2.468], [10.447, 7.081, 9.846], [10.268, 6.723, 1.994]], "Si": [[4.316, 2.687, 4.226], [3.419, 4.147, 9.894], [7.481, 7.9, 4.652], [8.421, 4.187, 3.626], [3.286, 1.9, 1.391], [0.747, 10.498, 1.45], [2.895, 9.511, 7.634], [8.597, 3.732, 9.523], [8.679, 1.895, 1.574], [5.897, 0.204, 1.244], [10.366, 3.021, 7.017], [8.827, 6.923, 9.736], [0.54, 5.294, 5.004], [8.657, 6.769, 2.132], [2.268, 1.453, 6.165], [7.452, 8.727, 7.444], [4.597, 7.438, 6.849], [4.988, 8.509, 3.16], [5.916, 3.529, 8.077]], "Ti": [[6.056, 5.128, 5.462], [0.814, 7.875, 0.926]]}}, "structure_relaxed_by_dft": {"cubic_cell_side_angstrom": 10.518, "positions_angstrom": {"La": [[1.518, 8.644, 4.692], [3.557, 5.723, 2.724], [5.117, 0.688, 8.774], [1.263, 6.386, 7.971], [7.351, 1.309, 5.508], [4.675, 7.541, 10.227]], "O": [[2.208, 0.771, 1.589], [3.531, 2.712, 2.79], [6.104, 4.905, 7.275], [8.169, 7.361, 0.749], [4.751, 4.215, 4.351], [9.825, 3.511, 8.48], [9.843, 4.683, 4.161], [8.619, 2.704, 2.925], [3.077, 0.531, 7.278], [5.996, 7.834, 7.52], [2.214, 4.721, 9.074], [2.5, 7.347, 0.84], [7.311, 3.847, 4.711], [8.048, 5.35, 2.507], [8.432, 7.895, 3.372], [6.107, 8.579, 4.395], [2.837, 2.94, 0.298], [5.886, 2.264, 7.07], [9.194, 2.401, 6.172], [7.344, 6.328, 5.138], [5.453, 1.602, 4.313], [5.339, 7.312, 2.082], [0.538, 4.446, 6.392], [3.705, 6.774, 8.035], [3.65, 9.359, 9.011], [7.169, 3.243, 9.063], [4.573, 3.372, 8.949], [1.457, 8.745, 7.378], [7.001, 10.273, 7.637], [3.805, 8.782, 6.382], [3.523, 8.192, 3.583], [3.134, 2.438, 5.419], [1.535, 0.322, 5.135], [4.72, 6.445, 5.541], [0.269, 6.829, 5.665], [8.249, 7.977, 8.648], [8.468, 5.43, 9.558], [1.844, 5.473, 4.145], [10.037, 0.984, 1.567], [4.774, 1.333, 0.832], [4.214, 5.218, 0.33], [0.749, 9.257, 2.473], [5.988, 9.764, 10.465], [1.118, 2.083, 7.143], [8.118, 8.663, 5.998], [8.89, 3.036, 0.372], [0.747, 9.62, 0.077], [7.364, 0.996, 1.423], [5.314, 9.965, 2.483], [10.432, 7.144, 9.849], [10.355, 6.752, 2.024]], "Si": [[4.266, 2.648, 4.271], [3.435, 4.157, 9.899], [7.515, 7.85, 4.708], [8.439, 4.182, 3.6], [3.328, 1.904, 1.409], [0.793, 10.51, 1.425], [2.862, 9.435, 7.599], [8.62, 3.812, 9.5], [8.721, 1.91, 1.521], [5.945, 0.208, 1.231], [10.37, 3.064, 7.003], [8.818, 6.999, 9.814], [0.5, 5.37, 5.009], [8.752, 6.8, 2.193], [2.168, 1.361, 6.153], [7.375, 8.72, 7.483], [4.568, 7.396, 6.823], [5.037, 8.505, 3.145], [5.93, 3.528, 8.058]], "Ti": [[6.044, 5.09, 5.459], [0.847, 7.92, 0.911]]}}, "run_times": ["a learned potential's quench at 7 K/ps in LAMMPS, 4 melts to a run, 4 runs (397 to 402 atoms): 2,738 to 4,315 s each on 4 vCPUs (AMD EPYC).", "a learned potential's quench of 6 small cells in LAMMPS (83 atoms): 227 s on 4 vCPUs (AMD EPYC).", "r²SCAN relaxation, 6 runs (78 to 83 atoms): 73 to 128 s each on 16 vCPUs (AMD EPYC).", "r²SCAN single point, 6 runs (78 to 83 atoms): 6 to 31 s each on 16 vCPUs (AMD EPYC).", "HSE06 single point, 6 runs (78 to 83 atoms): 13 to 71 s each on 16 vCPUs (AMD EPYC, Intel Xeon)."]}